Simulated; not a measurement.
{"material": "I4/mmm Pa(110) on Fm-3m PbSe(111)", "family": "metals on semiconductors and insulators", "design": {"substrate": "PbSe", "film": "Pa", "fit": 1}, "method": "One abrupt interface between two stoichiometric slabs in vacuum, at 0 K, with the film strained to the substrate. Indices are on the axes of each space group's standard setting. Each crystal was relaxed beforehand in r²SCAN+rVV10 in VASP. The learned potential PET-MAD ranked its faces and endings, and with D3 chose the arrangement, and but for magnetic metals and some other magnets set the film's thinning and inner displacements and each slab's far face, which DFT holds as they are. r²SCAN+rVV10 in our DFT code (PAW, 480 eV, dipole correction) relaxed up to 6 Å on each side of the interface, and the same atoms of each slab alone, for up to three pairs of endings. The values are those of the pair with the highest work of separation less the cost of its two cuts, which is the potential's less what the bare slabs gain in DFT. Band edges are those of the unstrained bulk crystals in HSE06, plus any spin–orbit shift, lined up by the atoms' potentials in each slab's middle, and followed to the interface along any field there. The spin–orbit shifts of PbSe are HSE06's own, on that build. They're how far the whole zone's edges move, against the mean potential, when the coupling is turned on.", "check_against_measurements": {"summary": "The barriers were compared with published measurements on 249 pairs, whatever face was measured and with a pair's two barriers related by its measured gap, and were 0.45 eV off for electrons and 0.53 for holes (root mean square), with the largest misses on wide gaps. Their differences between two substrates under one metal beat predicting none, though for electrons only narrowly without the gaps of over 5 eV, but those between two metals on one substrate didn't: they were 0.44 eV off against 0.38, though 70% of those measured at 0.2 eV or more had the right sign. The works were compared with those of 62 pairs, mostly from liquid drops on ceramics or glass and then raised by 28% (the median by which the solid metals' calculated surface energies exceed their liquids' measured surface tensions), and were 0.76 J/m² too high on average, most of all on nitrides, SiC and diamond, and their differences were worse than predicting none (1.04 against 0.54 J/m²). The dipole is unchecked. Where two metals' barriers were calculated to differ by 0.65 eV or more, the measured difference was typically a third of that, so a ranking of metals is the calculation's, and may not hold in real contacts. The 25 electron barriers that were calculated at 0.6 eV or less, with 1.5 eV or more for holes, were 0.5 eV too low on average. About a fifth of the library was added after this comparison: most of its magnets, ordered alloys and semimetals, every crystal of over 24 atoms, and those with Pr, Nd or a noble gas. Eleven electron barriers with those metals, seven of them Cr's, were then 0.77 eV off, or 0.43 without Cr on BN, which was 2.2 eV too low. Three more were stopped unfinished.", "properties": {"electron barrier": {"bar": "missed, with an error in a change of substrate of 0.63 eV, against a bar of 0.40 and 1.31 for predicting no change", "least_change_taken_as_resolved": "0.65 eV"}, "hole barrier": {"bar": "missed, with an error in a change of substrate of 0.80 eV, against a bar of 0.40 and 1.71 for predicting no change", "least_change_taken_as_resolved": "0.8 eV"}}, "failed": {"a barrier's change between two metals on one substrate": "an error of 0.44 eV, against a bar of 0.40 and 0.38 for predicting no change", "work of separation": "an error in a change of 1.04 J/m², against a bar of 0.45 and 0.54 for predicting no change"}}, "known_limit": "Against measurements of liquid metals on crystals with a gap, this method's works of separation did worse than predicting no change. They are those of ideal, clean faces, and can be many times the measured ones, above all on diamond, SiC and nitrides. Our DFT code often warns that a k-mesh, which is shifted off Γ, lacks the crystal's symmetry. For 107 bulk crystals with that warning, the HSE06 gaps were within 0.1 eV of VASP's. Its effect on the slabs is untested.", "warnings": ["Nothing tests how far the two crystals would react in time, or whether this interface could be grown. Other faces, endings or oxygen contents can give very different values."], "caution": "Some of these results are doubtful; see the notes after them.", "substrate": {"formula": "PbSe", "space_group": "Fm-3m", "lattice_lengths_A": [6.145, 6.145, 6.145], "face": "(111)", "cells_in_the_ending": 2, "outer_planes_before_relaxing": "Pb, Se₂ at 1.8 Å", "on_the_relaxed_bare_face": "each element's outermost atom lies at a depth of 0.0 Å for Pb and 1.3 Å for Se", "hse06_gap_eV": 0.15, "r2scan_rvv10_gap_without_spin_orbit_coupling_eV": 0.57, "spin_orbit_coupling_included": true, "bare_ionisation_energy_eV": 4.07, "bare_electron_affinity_eV": 3.92}, "film": {"formula": "Pa", "space_group": "I4/mmm", "lattice_lengths_A": [3.911, 3.911, 3.18], "face": "(110)", "cells_in_the_ending": 1, "outer_planes_before_relaxing": "Pa, Pa at 2.8 Å", "note": "The lattice lengths are the unstrained crystal's, and the bare levels the strained film's.", "bare_work_function_eV": 3.59}, "fit": "7 cells of Pa(110) on 4 of PbSe(111), with [3-31] along [10-1], in 65.4 Å² and 91 atoms; the film is strained by +3.3% and +2.9% in the plane and −2.9% along its normal", "values": {"electron_barrier_eV": null, "hole_barrier_eV": null, "work_of_separation_J_per_m2": 1.66, "shortest_distance_across_A": 2.81, "interface_dipole_eV": null}, "standard_errors": {"electron_barrier_eV": null, "hole_barrier_eV": null, "interface_dipole_eV": null}, "definitions": {"electron_barrier_eV": "The substrate's conduction edge less the Fermi level.", "hole_barrier_eV": "The Fermi level less the substrate's valence edge.", "work_of_separation_J_per_m2": "The energy to part the interface into two relaxed slabs, with the film still strained.", "shortest_distance_across_A": "The shortest distance between an atom of the substrate and one of the film.", "interface_dipole_eV": "How far joining raises the film's levels against the substrate's, from where a common vacuum level puts them.", "standard_errors": "Rough allowances for tied endings, a field in a slab, charge in r²SCAN's bands or a semimetal's gap on the k-mesh. They aren't statistical, and leave out the method's own error."}, "search": ["the learned potential PET-MAD, with D3's dispersion, relaxed 30 placings, and has a work of separation of 2.37 J/m² for this one", "PbSe(111) is made neutral by a partly filled outer plane, and ends, before relaxing and in 2 cells of its face, in Pb, Se₂ at 1.8 Å"], "other_endings": [], "bonding": "shortest distance across 2.81 Å (Pa–Se, the film's atom first); contacts within 1.17 times their covalent radii and 0.7 Å of both atoms' shortest: Pa–Se 21.4 per nm² at 2.81–3.28 Å, Pa–Pb 10.7 per nm² at 3.19–3.70 Å", "structure": {"cell_A": [[-8.69, 0.0, 0.0], [4.345, -7.526, 0.0], [0.0, 0.0, 50.4]], "symbols": "Pb Se Se Pb Pb Se Se Pb Pb Se Se Pb Pb Se Se Pb Pb Se Se Pb Pb Se Se Pb Pb Se Se Pb Pb Se Se Pb Pb Se Se Pb Pb Se Se Pb Pb Se Se Pb Pb Se Se Pb Pb Se Se Pb Pb Se Se Pb Pa Pa Pa Pa Pa Pa Pa Pa Pa Pa Pa Pa Pa Pa Pa Pa Pa Pa Pa Pa Pa Pa Pa Pa Pa Pa Pa Pa Pa Pa Pa Pa Pa Pa Pa", "substrate_atoms": 56, "positions_from_the_learned_potential_A": [[-0.1, -5.08, 6.8], [-2.11, -6.23, 8.29], [-0.09, -2.56, 8.17], [2.16, -3.78, 10.11], [-2.23, -3.79, 9.97], [0.05, -4.98, 11.87], [-4.4, -5.05, 11.8], [-2.17, -6.27, 13.61], [-0.0, -2.51, 13.61], [2.17, -3.76, 15.38], [-2.17, -3.76, 15.38], [-0.0, -5.02, 17.16], [-4.35, -5.02, 17.16], [-2.17, -6.27, 18.93], [-0.0, -2.51, 18.93], [2.17, -3.76, 20.7], [-2.17, -3.76, 20.7], [-0.0, -5.02, 22.48], [-4.35, -5.02, 22.48], [-2.17, -6.27, 24.25], [-0.0, -2.51, 24.25], [-6.49, -3.69, 26.13], [-2.23, -3.78, 26.08], [-0.37, -5.19, 28.09], [-4.34, -5.02, 27.71], [-3.12, -7.1, 31.19], [0.06, -2.46, 29.37], [-2.62, -3.89, 30.17], [-2.28, -1.32, 6.8], [-4.28, -2.46, 8.29], [2.08, -6.32, 8.17], [-0.01, -0.01, 10.11], [-4.4, -0.03, 9.97], [-2.12, -1.22, 11.87], [-6.57, -1.28, 11.8], [-4.35, -2.51, 13.61], [2.17, -6.27, 13.61], [-0.0, -0.0, 15.38], [-4.35, -0.0, 15.38], [-2.17, -1.25, 17.16], [-6.52, -1.25, 17.16], [-4.35, -2.51, 18.93], [2.17, -6.27, 18.93], [-0.0, -0.0, 20.7], [-4.35, -0.0, 20.7], [-2.17, -1.25, 22.48], [-6.52, -1.25, 22.48], [-4.35, -2.51, 24.25], [2.17, -6.27, 24.25], [-8.63, -0.03, 26.09], [0.01, -7.52, 25.97], [-2.41, -1.36, 27.88], [-6.5, -1.22, 27.77], [-5.57, -2.76, 31.43], [2.42, -6.08, 30.6], [-4.38, -0.15, 30.39], [-5.43, -0.62, 43.6], [-5.76, -2.23, 40.99], [-5.45, -0.61, 38.36], [-5.48, -2.24, 35.59], [1.14, -6.99, 33.29], [0.16, -1.7, 43.6], [-0.17, -3.31, 40.99], [0.13, -1.68, 38.36], [-0.13, -3.12, 35.18], [-6.66, -1.07, 33.46], [-2.95, -2.77, 43.6], [-3.28, -4.38, 40.99], [-2.97, -2.76, 38.36], [-3.06, -4.64, 35.69], [-1.02, -1.16, 31.79], [-6.05, -3.85, 43.6], [2.31, -5.46, 40.99], [-6.07, -3.83, 38.36], [2.09, -4.92, 35.51], [-3.09, -2.42, 33.03], [-0.46, -4.93, 43.6], [-0.79, -6.53, 40.99], [-0.49, -4.91, 38.36], [-0.87, -6.44, 35.95], [0.67, -4.04, 31.73], [-3.57, -6.0, 43.6], [-8.24, -0.08, 40.99], [-3.59, -5.98, 38.36], [-8.58, -0.12, 35.37], [-1.37, -5.37, 32.81], [2.02, -7.08, 43.6], [-2.66, -1.16, 40.99], [1.99, -7.06, 38.36], [-2.56, -1.11, 36.05], [-4.69, -5.21, 32.86]], "relaxed_positions_A": [[-0.1, -5.08, 6.8], [-2.11, -6.23, 8.29], [-0.09, -2.56, 8.17], [2.16, -3.78, 10.11], [-2.23, -3.79, 9.97], [0.05, -4.98, 11.87], [-4.4, -5.05, 11.8], [-2.17, -6.27, 13.61], [0.0, -2.51, 13.61], [2.17, -3.76, 15.38], [-2.17, -3.76, 15.38], [0.0, -5.02, 17.16], [-4.35, -5.02, 17.16], [-2.17, -6.27, 18.93], [0.0, -2.51, 18.93], [2.17, -3.76, 20.7], [-2.17, -3.76, 20.7], [0.0, -5.02, 22.48], [-4.35, -5.02, 22.48], [-2.17, -6.27, 24.25], [0.0, -2.51, 24.25], [-6.49, -3.73, 26.14], [-2.19, -3.76, 26.07], [-0.13, -5.08, 27.86], [-4.39, -5.05, 27.75], [-3.12, -7.08, 31.06], [0.05, -2.38, 29.29], [-2.5, -3.84, 30.09], [-2.28, -1.32, 6.8], [-4.28, -2.46, 8.29], [2.08, -6.32, 8.17], [-0.01, -0.01, 10.11], [-4.4, -0.03, 9.97], [-2.12, -1.22, 11.87], [-6.57, -1.28, 11.8], [-4.35, -2.51, 13.61], [2.17, -6.27, 13.61], [0.0, 0.0, 15.38], [-4.35, 0.0, 15.38], [-2.17, -1.25, 17.16], [-6.52, -1.25, 17.16], [-4.35, -2.51, 18.93], [2.17, -6.27, 18.93], [0.0, 0.0, 20.7], [-4.35, 0.0, 20.7], [-2.17, -1.25, 22.48], [-6.52, -1.25, 22.48], [-4.35, -2.51, 24.25], [2.17, -6.27, 24.25], [-8.64, 0.0, 26.1], [0.01, -7.49, 25.91], [-2.33, -1.3, 27.87], [-6.41, -1.19, 27.73], [-5.57, -2.91, 31.0], [2.43, -6.21, 30.09], [-4.47, -0.04, 30.31], [-5.31, -0.84, 43.34], [-5.65, -2.45, 40.72], [-5.34, -0.82, 38.09], [-5.65, -2.67, 35.32], [1.34, -6.75, 33.02], [0.27, -1.92, 43.34], [-0.06, -3.52, 40.72], [0.25, -1.9, 38.09], [-0.06, -3.57, 35.02], [-6.54, -1.25, 33.18], [-2.83, -2.99, 43.34], [-3.16, -4.6, 40.72], [-2.86, -2.97, 38.09], [-3.18, -4.57, 35.42], [-0.95, -1.25, 31.9], [-5.93, -4.07, 43.34], [2.42, -5.68, 40.72], [-5.96, -4.05, 38.09], [2.47, -5.78, 35.52], [-3.21, -2.41, 32.85], [-0.35, -5.14, 43.34], [-0.68, -6.75, 40.72], [-0.37, -5.12, 38.09], [-0.69, -6.9, 35.48], [0.65, -4.13, 31.54], [-3.45, -6.22, 43.34], [-8.13, -0.3, 40.72], [-3.48, -6.2, 38.09], [-8.22, -0.28, 35.21], [-1.42, -5.27, 32.76], [2.13, -7.29, 43.34], [-2.54, -1.37, 40.72], [2.11, -7.27, 38.09], [-2.5, -1.37, 35.45], [-4.88, -5.29, 32.66]], "largest_force_eV_per_A": 0.284}, "notes_on_the_results": {"warnings": ["PbSe's bare levels, and so the dipole, are those of its partly filled plane, and may be far from a real surface's. So may the line-up, where the crystals hardly bond.", "Spin–orbit coupling may close or invert PbSe's gap, so its edges may be out by a few tenths of an eV.", "The Fermi level has reached r²SCAN's own conduction band, whose carriers hold it back, so the barriers are less sure. The edges are read just behind the relaxed atoms.", "The joined cell has rearranged, moving an atom of Se in PbSe by 1.9 Å and an atom of Pa in Pa by 2.4 Å, and another search could end elsewhere.", "Relaxation hadn't settled in the joined cell (0.28 eV/Å).", "The comparison with measurements had no search of the whole zone, and took every spin–orbit shift from r²SCAN, so it doesn't test how the edges of PbSe are found here."], "why_null": "Values of electron_barrier_eV, hole_barrier_eV and interface_dipole_eV that aren't known to be sound are left out."}, "run_times": ["structure search with the learned potential PET-MAD and D3 (91 atoms): 159 s on 16 vCPUs (Intel Xeon).", "r²SCAN+rVV10 potentials and edges of a bulk crystal in our DFT code (2 atoms): 4 s on 16 vCPUs (AMD EPYC).", "HSE06 band edges of a bulk crystal in our DFT code (2 atoms): 6 s on 16 vCPUs (AMD EPYC).", "r²SCAN+rVV10 relaxation of a slab in our DFT code, 4 runs (35 to 91 atoms): 522 to 4,485 s each on 16 vCPUs (Intel Xeon).", "r²SCAN+rVV10 single point of a slab in our DFT code, 2 runs (35 to 91 atoms): 268 to 3,121 s each on 16 vCPUs (Intel Xeon).", "r²SCAN+rVV10 relaxation of a slab in our DFT code (56 atoms): 56 s on 16 vCPUs (Intel Xeon).", "r²SCAN+rVV10 single point of a slab in our DFT code (56 atoms): 78 s on 16 vCPUs (Intel Xeon).", "HSE06 band edges of PbSe, at listed points and over the zone, in our DFT code (2 atoms): 9 s on 16 vCPUs (Intel Xeon).", "HSE06 band edges of PbSe over the zone, without and with spin–orbit coupling, each started from r²SCAN, in our DFT code (2 atoms): 41 s on 16 vCPUs (Intel Xeon)."]}